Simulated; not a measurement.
{"conductor": "Zn (hcp)", "grain_boundary": "asymmetric 74° boundary (5 -2 -3 -4)/(-1 -6 7 15)", "method": "A search on learned potentials, whose proposals DFT was to relax.", "no_result": "In no trial of the search, on learned potentials, did the boundary stay in place between two sound grains. So DFT had no structure to relax. This is a failure of the search, and says nothing of the real boundary.", "run_times": ["r²SCAN relaxation of the bulk, in the DFT code (2 atoms): 10 s on 16 vCPUs (AMD EPYC).", "r²SCAN relaxation of the two strained crystals, in the DFT code (2 atoms): 14 s on one H200.", "search for the boundary's low forms, on the learned potentials NEP89, PET-MAD-XS and PET-MAD, 2 runs: 2,594 to 3,203 s each on 32 vCPUs (AMD EPYC, Intel Xeon)."]}